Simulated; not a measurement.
{"formula": "Tl2TiW3O12", "space_group": "C2", "property": "Bader charges", "method": {"name": "r²SCAN, with Bader's analysis of the density", "program": "our DFT code", "known_error": "In our tests on over 100 crystals, our DFT code's and VASP's mean charges of an element differed by 0.01 e in the median, and by about 0.3 e at most, in perchlorates, where our DFT code's match a calculation with all the electrons."}, "notes": ["Sites are numbered by element in the order of the structure's list, and are given only where an element's atoms differ by 0.05 e or more.", "A Bader charge is not an oxidation state: in a salt it's usually smaller, and in an alloy it also counts how the atoms share the space.", "Our own script averages the atoms' charges, and gives any maximum of the density on a bond between two like atoms of a non-metal or metalloid to those atoms.", "The values leave out spin–orbit coupling.", "The remaining notes are on the crystal's structure and ground state.", "In a wide-gap oxide of Ti, V, Nb, Ta, Mo or W, the gap in r²SCAN is typically 0 to 15% below the measured edge of absorption, by our tests."], "values": {"mean_charges_e": {"Tl": 0.87, "Ti": 2.4, "W": 3.13, "O": -1.13}, "charges_of_unlike_sites_e": {"O1": -1.15, "O2": -1.12, "O3": -1.11, "O4": -1.16, "O5": -1.14, "O6": -1.09}, "mean_basin_volumes_Å3": {"Tl": 33.5, "Ti": 6.8, "W": 8.9, "O": 14.3}}, "structure": {"cell": {"a": 12.247, "b": 7.465, "c": 7.182, "beta": 123.75}, "sites": [["Tl", "4c", 0.1342, 0, 0.3674], ["Ti", "2a", 0, 0.6143, 0], ["W", "2b", 0, 0.5747, 0.5], ["W", "4c", 0.2489, 0.3259, 0.0173], ["O", "4c", 0.0597, 0.6215, 0.3148], ["O", "4c", 0.1266, 0.4339, 0.055], ["O", "4c", 0.1272, 0.4196, 0.6877], ["O", "4c", 0.1278, 0.8021, 0.0597], ["O", "4c", 0.1301, 0.7874, 0.6862], ["O", "4c", 0.1824, 0.1059, 0.9407]], "relaxed_in": "r²SCAN", "starting_structure": "a guess, made by putting other elements into another crystal's structure, and relaxing or resizing it with learned potentials"}, "ground_state": {"method": "r²SCAN", "program": "our DFT code", "energy_above_hull_meV_per_atom": 0, "magnetic_order": "none"}, "run_times": {"this_property": ["Our DFT code, r²SCAN single point with Bader charges (18 atoms, 144 k-points): 18 s on 16 vCPUs (Intel Xeon)."]}}